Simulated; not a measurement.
{"series": "Selective deposition: each precursor on a layer of SiMe₃(NHSiMe₃) [hexamethyldisilazane] on bare TiN(100)", "what_changes": "the precursor", "about": "These values are gathered from the members' own records, and the series may have further members that aren't given here. A pair of members is compared in the methods that have both. The methods disagree on it if two put it in opposite orders, each by more than any stated margin, and it's otherwise too close to tell if one is within that margin. Signs are counted likewise. A percentage is null where the mean size is within the margin. Agreement between methods doesn't show that they're right.", "quantities": [{"quantity": "the whole precursor's adsorption energy on the full layer, in eV", "methods_and_checks": ["Plane-wave PAW DFT on slabs in the DFT code. Learned potentials proposed the structures, r²SCAN+rVV10 converged them, and any other method is a single point on those. Energies have no zero-point terms. Each member has the fastest of its searched reactions, by transition-state theory at 250 °C and 10 Pa, so the sort can change along the series. A product can fall back until its by-product leaves, or until a further step uses it up, which is assumed to take a second. An H atom that splits off an arriving molecule on a metal is assumed not to return. The layer is one packing in a small periodic cell, on an ideal slab, and a missing molecule repeats in every cell. A real layer has a range of gaps, and boundaries and dirt, and can spread aside to make room. A co-reactant can also change it, as by hydrolysing a silane's remaining ligands. So these numbers don't say whether a real film grows. No barrier in a layer has been checked against a measurement. Forty cases on layers were searched again, from another seed and with twice the effort. In r²SCAN+rVV10, 76 bound states moved by 0.06 eV on average (5% of the binding), and three were lower by 0.2 to 0.9 eV. 126 reactions' tops moved by 0.15 eV (13% of their mean distance from the gas's level): 12 were lower by 0.2 to 1.3 eV, and 14 higher by 0.2 to 1.0. So the fastest rate at 250 °C moved over a hundredfold on 17 of 75 faces. Both searches share their potentials and their rules for sites, and can miss the same path. These are calculated steps on ideal slabs, and no forecast of whether or where a film grows, even where the methods agree. A rule that we built on such steps called 22 of 50 published cases of selective deposition rightly (44%), where always saying “no selectivity” gets 25."], "members": [{"member": "MoO₂Cl₂ [dichlorodioxomolybdenum]", "r²SCAN+rVV10": -3.69, "rev-vdW-DF2": -3.02, "optB88-vdW": -3.29}]}, {"quantity": "the energy of the fastest reaction's top on the full layer, from the reactants, in eV"}, {"quantity": "the whole precursor's adsorption energy on the layer with one molecule missing, in eV", "methods_and_checks": ["Plane-wave PAW DFT on slabs in the DFT code. Learned potentials proposed the structures, r²SCAN+rVV10 converged them, and any other method is a single point on those. Energies have no zero-point terms. Each member has the fastest of its searched reactions, by transition-state theory at 250 °C and 10 Pa, so the sort can change along the series. A product can fall back until its by-product leaves, or until a further step uses it up, which is assumed to take a second. An H atom that splits off an arriving molecule on a metal is assumed not to return. The layer is one packing in a small periodic cell, on an ideal slab, and a missing molecule repeats in every cell. A real layer has a range of gaps, and boundaries and dirt, and can spread aside to make room. A co-reactant can also change it, as by hydrolysing a silane's remaining ligands. So these numbers don't say whether a real film grows. No barrier in a layer has been checked against a measurement. Forty cases on layers were searched again, from another seed and with twice the effort. In r²SCAN+rVV10, 76 bound states moved by 0.06 eV on average (5% of the binding), and three were lower by 0.2 to 0.9 eV. 126 reactions' tops moved by 0.15 eV (13% of their mean distance from the gas's level): 12 were lower by 0.2 to 1.3 eV, and 14 higher by 0.2 to 1.0. So the fastest rate at 250 °C moved over a hundredfold on 17 of 75 faces. Both searches share their potentials and their rules for sites, and can miss the same path. These are calculated steps on ideal slabs, and no forecast of whether or where a film grows, even where the methods agree. A rule that we built on such steps called 22 of 50 published cases of selective deposition rightly (44%), where always saying “no selectivity” gets 25."], "members": [{"member": "MoO₂Cl₂ [dichlorodioxomolybdenum]", "r²SCAN+rVV10": -5.02, "rev-vdW-DF2": -4.32, "optB88-vdW": -4.58}]}, {"quantity": "the energy of the fastest reaction's top on the layer with one molecule missing, from the reactants, in eV"}]}